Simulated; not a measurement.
{"property": "wetting of a surface by a metal: the energies of its first pseudomorphic layers", "metal": "Au", "substrate": "Pd(100)", "series": ["Whole layers on Pd(100), by the metal", "Whole layers of Au, by the substrate"], "slab": "The slab was cut from the bulk crystal, and its lowest 2 atoms are held. Its cell has 9 atoms.", "method": "Plane-wave PAW DFT, with a dipole correction, a 17×17 k-mesh and 0.15 eV of Gaussian smearing, from which the energies are extrapolated to none. r²SCAN+rVV10 (cutoff 450 eV) chose the structures. PBEsol (420 eV), rev-vdW-DF2 (420 eV) and RPBE (420 eV) relaxed those again wherever they give a value, with no wider search. Each of these has its own lattice constant. In the DFT code each final energy had a search for lower electronic states with collinear spins, which doesn't try every magnetic order. There is no spin–orbit, zero-point or thermal term, and no vibrations were calculated. The free atom is in each method's lowest state, which needn't be the real atom's.", "search": "Each layer has one atom in the face's smallest cell. It was relaxed from each deep hollow of the best stack so far. Each method then relaxed the best again from a shifted start with no symmetry, while the other places may be saddles. The buried layer began as the first, with its atom and the substrate's top one swapped. The face's smallest cell allows nothing with a longer period, such as a slightly denser or looser layer, a dislocation, a ripple, or an alloy or antiferromagnetic order within a layer, any of which could lie lower. The clean face is unreconstructed too, which favours wetting where the real one reconstructs.", "definitions": "A layer's energy is the best stack's with it less the best without it, for each atom, over the unstrained bulk metal. If the first is negative, a whole layer is lower than large islands on this bare surface, so the metal wets it in equilibrium. If it's positive, this pseudomorphic layer alone doesn't wet.", "known_errors": "This method missed our own mark against measurements. In r²SCAN+rVV10 the first layer's sign gave the observed growth in 29 of 35 pairs, and wrongly said 'wets' in 1 and 'does not wet' in 5, while guessing that metals alone are wetted gets 29. Most of the latter misses are cobalt's. Real growth needn't be in equilibrium, and no nitride or carbide was among those pairs. On twelve of their own faces, metals' layers, which should be zero, were within 0.04 eV of it (about 1% of their cohesive energies). The smallest cell can hold a layer that isn't stable. Growing a stack layer by layer can miss a lower one. ", "doubts": ["Some of these results are doubtful; see the notes after them."], "layers'_energies_over_the_bulk_metal_eV": {"layer 1": {"r²SCAN+rVV10": -0.44, "PBEsol": -0.45, "rev-vdW-DF2": -0.43, "RPBE": -0.41}, "layer 2": {"r²SCAN+rVV10": 0.0, "PBEsol": 0.0, "rev-vdW-DF2": -0.01, "RPBE": 0.0}, "layer 3": {"r²SCAN+rVV10": 0.03, "PBEsol": 0.03, "rev-vdW-DF2": 0.03, "RPBE": 0.03}}, "agreement_on_the_sign": {"layer 1": "all 4 methods agree", "layer 2": "too close to tell, as a value is within 0.04 eV of zero", "layer 3": "too close to tell, as a value is within 0.04 eV of zero"}, "first_layer's_change_of_the_surface_energy_J_per_m2": {"r²SCAN+rVV10": -0.93, "PBEsol": -0.95, "rev-vdW-DF2": -0.9, "RPBE": -0.82}, "first_layer's_binding_against_free_atoms_eV": {"r²SCAN+rVV10": 4.26, "PBEsol": 4.18, "rev-vdW-DF2": 3.8, "RPBE": 2.86}, "first_layer_buried_under_the_substrate's_top_layer_over_lying_on_it_eV": {"r²SCAN+rVV10": 0.31, "PBEsol": 0.33, "rev-vdW-DF2": 0.31, "RPBE": 0.29}, "free_atom's_unpaired_electrons": {"r²SCAN+rVV10": 1.0, "PBEsol": 1.0, "rev-vdW-DF2": 1.0, "RPBE": 1.0}, "bulk_metal_cohesive_energy_eV": {"r²SCAN+rVV10": 3.82, "PBEsol": 3.73, "rev-vdW-DF2": 3.37, "RPBE": 2.46}, "in_r²SCAN+rVV10": {"surface_cell_ang": [[2.751, 0.0], [0.0, 2.751]], "bulk_metal": "fcc, with a = 4.101 Å", "principal_strains_of_the_layers_percent": {"against its own fcc (100)": [-5.1, -5.1]}, "clean_slab": {"work_function_eV": 5.13}, "with 1 layer": {"neighbours_beneath_from_the_first_layer_up": ["4 Pd at 2.84 Å, and straight above Pd at a depth of 4.03 Å"], "bader_charges_from_the_first_layer_up_e": [-0.07], "Hirshfeld_moments_from_the_first_layer_up_muB": [0.0], "top_layer's_d_band_centre_within_-10_to_8_eV_of_the_Fermi_level_eV": -3.38, "work_function_eV": 5.34, "atoms_ang": ["Pd 0.000 0.000 2.000", "Pd 1.376 1.376 3.945", "Pd 0.000 0.000 5.885", "Pd 1.376 1.376 7.837", "Pd 0.000 0.000 9.790", "Pd 1.376 1.376 11.743", "Pd 0.000 0.000 13.690", "Pd 1.376 1.376 15.631", "Pd 0.000 0.000 17.589", "Au 1.376 1.376 19.659"]}, "with 2 layers": {"neighbours_beneath_from_the_first_layer_up": ["4 Pd at 2.84 Å, and straight above Pd at a depth of 4.03 Å", "4 Au at 2.95 Å, and straight above Pd at a depth of 4.29 Å"], "bader_charges_from_the_first_layer_up_e": [-0.01, -0.03], "Hirshfeld_moments_from_the_first_layer_up_muB": [0.0, 0.0], "top_layer's_d_band_centre_within_-10_to_8_eV_of_the_Fermi_level_eV": -3.58, "work_function_eV": 5.32, "atoms_ang": ["Pd 0.000 0.000 2.000", "Pd 1.376 1.376 3.945", "Pd 0.000 0.000 5.886", "Pd 1.376 1.376 7.839", "Pd 0.000 0.000 9.794", "Pd 1.376 1.376 11.748", "Pd 0.001 0.001 13.694", "Pd 1.376 1.376 15.642", "Pd 0.001 0.001 17.599", "Au 1.376 1.376 19.674", "Au 2.752 2.752 21.889"]}, "with 3 layers": {"neighbours_beneath_from_the_first_layer_up": ["4 Pd at 2.84 Å, and straight above Pd at a depth of 4.03 Å", "4 Au at 2.95 Å, and straight above Pd at a depth of 4.29 Å", "4 Au at 2.95 Å, and straight above Au at a depth of 4.44 Å"], "bader_charges_from_the_first_layer_up_e": [-0.03, 0.04, -0.04], "Hirshfeld_moments_from_the_first_layer_up_muB": [0.0, 0.0, 0.0], "top_layer's_d_band_centre_within_-10_to_8_eV_of_the_Fermi_level_eV": -3.66, "work_function_eV": 5.29, "atoms_ang": ["Pd 0.000 0.000 2.000", "Pd 1.376 1.376 3.945", "Pd 0.000 0.000 5.885", "Pd 1.376 1.376 7.837", "Pd 0.000 0.000 9.791", "Pd 1.376 1.376 11.743", "Pd 0.000 0.000 13.688", "Pd 1.376 1.376 15.634", "Pd 0.001 0.001 17.595", "Au 1.376 1.376 19.664", "Au 2.752 2.752 21.883", "Au 4.128 4.128 24.100"]}, "with the buried layer": {"top_atoms_ang": ["Pd 0.000 0.000 13.683", "Pd 1.376 1.376 15.635", "Au 0.000 0.000 17.715", "Pd 1.376 1.376 19.763"]}}, "notes_on_the_results": {"doubts": ["The program questioned the state or energy of the stack of 1 in r²SCAN+rVV10 (unconfirmed_state), the stack of 1 in PBEsol (unconfirmed_state), the stack of 1 in RPBE (unconfirmed_state), the stack of 2 in RPBE (unconfirmed_state) and the clean slab in RPBE (unconfirmed_state).", "The clean slab is magnetic in r²SCAN+rVV10 and RPBE, which may be an artefact, and the energies there include whatever of that magnetism the metal quenches."]}, "run_times": ["r²SCAN+rVV10 relaxation of a bulk metal in the DFT code, 2 runs (1 atoms): 8 to 9 s each on 8 vCPUs (AMD EPYC).", "r²SCAN+rVV10 relaxation of a clean slab (9 atoms): 262 s on 16 vCPUs (AMD EPYC).", "r²SCAN+rVV10 relaxation of whole layers, with the search for lower states, in the DFT code, 4 runs (10 to 12 atoms): 369 to 459 s each on 8 vCPUs (AMD EPYC).", "r²SCAN+rVV10 relaxation of whole layers from a shifted start, with no symmetry, in the DFT code, 8 runs (10 to 12 atoms): 117 to 315 s each on 8 vCPUs (AMD EPYC).", "PBEsol relaxation of a bulk metal in the DFT code, 2 runs (1 atoms): 7 s each on 8 vCPUs (AMD EPYC).", "PBEsol relaxation of a clean slab (9 atoms): 21 s on 16 vCPUs (AMD EPYC).", "PBEsol relaxation of whole layers, with the search for lower states, in the DFT code, 4 runs (10 to 12 atoms): 149 to 227 s each on 8 vCPUs (AMD EPYC).", "PBEsol relaxation of whole layers from a shifted start, with no symmetry, in the DFT code, 4 runs (10 to 12 atoms): 48 to 77 s each on 8 vCPUs (AMD EPYC).", "rev-vdW-DF2 relaxation of a bulk metal in the DFT code, 2 runs (1 atoms): 7 to 9 s each on 8 vCPUs (AMD EPYC).", "rev-vdW-DF2 relaxation of a clean slab (9 atoms): 27 s on 16 vCPUs (AMD EPYC).", "rev-vdW-DF2 relaxation of whole layers, with the search for lower states, in the DFT code, 4 runs (10 to 12 atoms): 154 to 260 s each on 8 vCPUs (AMD EPYC).", "rev-vdW-DF2 relaxation of whole layers from a shifted start, with no symmetry, in the DFT code, 4 runs (10 to 12 atoms): 52 to 76 s each on 8 vCPUs (AMD EPYC).", "RPBE relaxation of a bulk metal in the DFT code, 2 runs (1 atoms): 7 to 12 s each on 8 vCPUs (AMD EPYC).", "RPBE relaxation of a clean slab (9 atoms): 18 s on 16 vCPUs (AMD EPYC).", "RPBE relaxation of whole layers, with the search for lower states, in the DFT code, 4 runs (10 to 12 atoms): 128 to 285 s each on 8 vCPUs (AMD EPYC).", "RPBE relaxation of whole layers from a shifted start, with no symmetry, in the DFT code, 4 runs (10 to 12 atoms): 106 to 230 s each on 8 vCPUs (AMD EPYC, Intel Xeon).", "r²SCAN+rVV10 single point of a clean slab, with the search for lower states, in the DFT code (9 atoms): 216 s on 16 vCPUs (AMD EPYC).", "r²SCAN+rVV10 states of a free atom in the DFT code (1 atoms): 21 s on 8 vCPUs (AMD EPYC).", "PBEsol single point of a clean slab, with the search for lower states, in the DFT code (9 atoms): 96 s on 16 vCPUs (AMD EPYC).", "PBEsol states of a free atom in the DFT code (1 atoms): 10 s on 8 vCPUs (AMD EPYC).", "rev-vdW-DF2 single point of a clean slab, with the search for lower states, in the DFT code (9 atoms): 69 s on 16 vCPUs (AMD EPYC).", "rev-vdW-DF2 states of a free atom in the DFT code (1 atoms): 17 s on 8 vCPUs (AMD EPYC).", "RPBE single point of a clean slab, with the search for lower states, in the DFT code (9 atoms): 121 s on 16 vCPUs (AMD EPYC).", "RPBE states of a free atom in the DFT code (1 atoms): 9 s on 8 vCPUs (AMD EPYC)."]}